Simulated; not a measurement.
{"series": "Thermal ALD on MnP-type RhSi(011) with SiH3CH3", "what_changes": "the metal's precursor", "about": "These values are gathered from the members' own records, and the series may have further members that aren't given here. A pair of members is compared in the methods that have both. The methods disagree on it if two put it in opposite orders, each by more than any stated margin, and it's otherwise too close to tell if one is within that margin. Signs are counted likewise. A percentage is null where the mean size is within the margin. Agreement between methods doesn't show that they're right.", "quantities": [{"quantity": "the lowest temperature at which the film grows, limited or not, in K"}, {"quantity": "the lowest temperature at which the precursor by itself goes on depositing its metal, or a carbide, nitride, oxide or phosphide of it, in K", "methods_and_checks": ["Our own mean-field simulations of thermal ALD on one face of the film, every 25 °C from 50 to 650 °C, with rate constants from plane-wave DFT: rev-vdW-DF2's structures and vibrations, and each functional's single points. Doses are 10 Pa of the precursor for 2 s and 100 Pa of each co-reactant for 10 s. optB88-vdW is close kin to rev-vdW-DF2, and RPBE has no dispersion, which can give a molecule a false barrier to landing. The model has only the film's own surface and buries free carbon only where a quantity says so, so it can miss the decomposition that ends a real window. It assumes that by-products never return, so that an uphill cycle can run, that a dose of Si or B limits itself, and that just one layer of a compound film can react in a cycle, and mixes freely. It also assumes that H and a co-reactant's own species don't crowd the precursor's, though in DFT's layers they do. Many windows rest on that, so a note gives rev-vdW-DF2's value with shared crowding where it differs. Each cycle has its own list of steps, whose choice can change a carbon-bearing precursor's growth hundreds of times, and decide whether there is any. A full layer can jam, since a step's products need their whole size in it, which can give a false lack of growth. Growth counts as the film's where it's near its composition, the precursor doesn't go on depositing with its residues, and no one foreign solid stays favoured, with over one atom a nm² of its foreign elements on the face, through all the doses (in unlimited growth, the precursor's) of the last cycle, or of most of the last ones where they swing. One usually is after some dose, so a real film may be impure. Growth doesn't count as self-limited where a longer dose of the precursor, or of a co-reactant with Al or Zn, was found to raise the deposit steeply, to several layers. All four functionals put every checked deposition from a halide, a carbonyl or RuO4 too far uphill, by about half of its enthalpy's mean size, so a lack of growth, or etching, may be false even where they agree. This model missed our pass mark against published processes (70% of each outcome right, and temperatures within 50 K, better than guessing their median and 75% in order). So did an earlier version, whose cases guided its changes. It ran at its own doses, on flat faces, and is fitted to no case, but wasn't built blind to any. Growth counted, self-limited or not, at any temperature that the paper tried, unless one foreign solid stayed favoured. The figures are rev-vdW-DF2's. Its new cases are too few for a pass. Of 6 processes that grew the metal, it grew it in 3, but all of those are just old cases with one more dose. In 6 that grew an oxide or a nitride, it grew no metal, but nothing else either. For 7 precursors, its temperatures of decomposition were a mean 219 K from the published ones (42% of the absolute temperature; +162 K with its sign), or 120 K (23%; +40 K) if their carbon can become graphite, against 85 K for guessing their median. Many of the published ones are only upper bounds, and one is disputed. On the old cases, which are no test of the changes, it grew the metal in 19 of the 24 that did (RPBE in 4, and rev-vdW-DF2 in 2 if every adsorbate crowds every other), and wrongly in 3 of the 11 that didn't. It was off by 78 K (16%; +58 K) in 18 lowest reported temperatures of growth, against 47 K for guessing, and by 267 K (50%; +255 K) in 8 of decomposition, or 126 K (24%; +37 K) with graphite, against 86 K. Temperatures outside 50 to 650 °C count as those ends, and without graphite 9 of the 15 precursors didn't decompose below 650 °C. Most of the processes that grew the metal burn the ligands of Ru, Rh or Ir, and none confirms the model's growth from a chloride, or of a silicide or an aluminide. The model also missed our pass mark on published processes for Co, Cu, Ni, Pt, W and four nitrides, with no silicide or aluminide among them. They were listed beforehand, but the model was then changed after runs on closely related cycles, and a few weren't calculated. In rev-vdW-DF2 it grew the metal in 13 of 15 that did (7 if every adsorbate crowds every other, and 4 in RPBE), though two of those were only a Cu precursor's own decomposition. The count stayed at 13 until more of nitrogen's steps were added, which made it 14, but that came after these results had been seen, so the gain is no test. It grew the metal in just 2 of 12 more that had been set aside as poorer tests. It grew a conducting nitride in 2 of 10 that did, and only from 450 °C. Of 28 that gave an oxide, another nitride or nothing, it wrongly grew the conductor in 11 (4 with that crowding), and nothing in 14. With O₂ or O₃ as the only co-reactant, all 12 processes of Co, Cu, Ni and W really gave oxides, but it gave the metal in 7. It was off by a mean 122 K (23% of the absolute temperature; +89 K with its sign) in 11 lowest reported temperatures of growth, most of all on the nitrides, against 79 K for guessing their median. In 11 temperatures of decomposition, many only bounds and none on Cu or Ni, it was off by 264 K (51%; +264 K), or 135 K (26%; +84 K) with graphite, against 66 K. Those figures count as 650 °C the 2 that didn't grow below that, and the 7 that didn't decompose (1 with graphite)."], "members": [{"member": "Rh(C2H4)2Cp", "note": "No temperature can be given in rev-vdW-DF2, r²SCAN+rVV10, optB88-vdW and RPBE. The precursor's carbon has no sink in the model's main runs, so any that stays shuts the face, and limits the growth by assumption. A lack of deposition by the precursor alone, or a window's upper end, is therefore no sign that it's stable. In the other limit, if its carbon can also become graphite with no barrier, which may be too easy, the precursor alone first goes on depositing at 600 °C in rev-vdW-DF2. Only bare C atoms and chains become graphite, so any other fragments can jam the face, and delay that by over 100 K."}, {"member": "Rh(CH2CHCH2)(CO)2", "note": "Any metal from the precursor by itself grows at this compound face's rates, though it would soon cover the face, so such growth may be false. The precursor's carbon has no sink in the model's main runs, so any that stays shuts the face, and limits the growth by assumption. A lack of deposition by the precursor alone, or a window's upper end, is therefore no sign that it's stable. In the other limit, if its carbon can also become graphite with no barrier, which may be too easy, the precursor alone first goes on depositing at 300 °C in rev-vdW-DF2. Only bare C atoms and chains become graphite, so any other fragments can jam the face, and delay that by over 100 K.", "rev-vdW-DF2": 573.0, "r²SCAN+rVV10": 598.0, "optB88-vdW": 598.0, "RPBE": 498.0}, {"member": "Rh(CH2CHCH2)3", "note": "With shared crowding, 598 K. Any metal from the precursor by itself grows at this compound face's rates, though it would soon cover the face, so such growth may be false. As the precursor lands, a ligand already lets go of much of its hold on the metal, so its binding includes that, and its first barriers aren't those of the whole molecule. Whether a search finds such a form is partly chance, and can make similar precursors' binding differ by over 2 eV. The precursor's carbon has no sink in the model's main runs, so any that stays shuts the face, and limits the growth by assumption. A lack of deposition by the precursor alone, or a window's upper end, is therefore no sign that it's stable. In the other limit, if its carbon can also become graphite with no barrier, which may be too easy, the precursor alone first goes on depositing at 300 °C in rev-vdW-DF2. Only bare C atoms and chains become graphite, so any other fragments can jam the face, and delay that by over 100 K.", "rev-vdW-DF2": 573.0, "r²SCAN+rVV10": 623.0, "optB88-vdW": 623.0, "RPBE": 598.0}, {"member": "Rh(Me-amd)(CO)2", "note": "Any metal from the precursor by itself grows at this compound face's rates, though it would soon cover the face, so such growth may be false. As the precursor lands, a ligand already lets go of much of its hold on the metal, so its binding includes that, and its first barriers aren't those of the whole molecule. Whether a search finds such a form is partly chance, and can make similar precursors' binding differ by over 2 eV. The precursor's carbon has no sink in the model's main runs, so any that stays shuts the face, and limits the growth by assumption. A lack of deposition by the precursor alone, or a window's upper end, is therefore no sign that it's stable. In the other limit, if its carbon can also become graphite with no barrier, which may be too easy, the precursor alone first goes on depositing at 175 °C in rev-vdW-DF2. Only bare C atoms and chains become graphite, so any other fragments can jam the face, and delay that by over 100 K.", "r²SCAN+rVV10": 473.0, "optB88-vdW": 423.0, "RPBE": 473.0}, {"member": "Rh(acac)(CO)2", "note": "No temperature can be given in r²SCAN+rVV10. Any metal from the precursor by itself grows at this compound face's rates, though it would soon cover the face, so such growth may be false. As the precursor lands, a ligand already lets go of much of its hold on the metal, so its binding includes that, and its first barriers aren't those of the whole molecule. Whether a search finds such a form is partly chance, and can make similar precursors' binding differ by over 2 eV. The precursor's carbon has no sink in the model's main runs, so any that stays shuts the face, and limits the growth by assumption. A lack of deposition by the precursor alone, or a window's upper end, is therefore no sign that it's stable. In the other limit, if its carbon can also become graphite with no barrier, which may be too easy, the precursor alone first goes on depositing at 575 °C in rev-vdW-DF2. Only bare C atoms and chains become graphite, so any other fragments can jam the face, and delay that by over 100 K.", "rev-vdW-DF2": 848.0, "optB88-vdW": 898.0, "RPBE": 823.0}, {"member": "Rh(acac)3", "note": "No temperature can be given in r²SCAN+rVV10 and RPBE. With shared crowding, 748 K. Any metal from the precursor by itself grows at this compound face's rates, though it would soon cover the face, so such growth may be false. The precursor's carbon has no sink in the model's main runs, so any that stays shuts the face, and limits the growth by assumption. A lack of deposition by the precursor alone, or a window's upper end, is therefore no sign that it's stable. In the other limit, if its carbon can also become graphite with no barrier, which may be too easy, the precursor alone first goes on depositing at 375 °C in rev-vdW-DF2. Only bare C atoms and chains become graphite, so any other fragments can jam the face, and delay that by over 100 K.", "rev-vdW-DF2": 673.0, "optB88-vdW": 923.0}, {"member": "RhCl3", "note": "Any metal from the precursor by itself grows at this compound face's rates, though it would soon cover the face, so such growth may be false. In rev-vdW-DF2, if it is as volatile as RhI3, RhCl3's dose is over 10,000 times its vapour pressure at 50 to 575 °C, so it would probably just condense there. The model doesn't let it, so any growth there may be false. Near or below the simulated amounts of Cl*, DFT's layers rebuild the face or react, so their saturation is unsure, and a real face may go on reacting.", "rev-vdW-DF2": 423.0, "r²SCAN+rVV10": 498.0, "optB88-vdW": 423.0, "RPBE": 348.0}, {"member": "RhCp(CO)2", "note": "No temperature can be given in rev-vdW-DF2, r²SCAN+rVV10, optB88-vdW and RPBE. The precursor's carbon has no sink in the model's main runs, so any that stays shuts the face, and limits the growth by assumption. A lack of deposition by the precursor alone, or a window's upper end, is therefore no sign that it's stable. In the other limit, if its carbon can also become graphite with no barrier, which may be too easy, the precursor alone first goes on depositing at 625 °C in rev-vdW-DF2. Only bare C atoms and chains become graphite, so any other fragments can jam the face, and delay that by over 100 K."}, {"member": "RhF6", "note": "None up to 923 K in rev-vdW-DF2, r²SCAN+rVV10, optB88-vdW and RPBE. Near or below the simulated amounts of F*, DFT's layers rebuild the face or react, so their saturation is unsure, and a real face may go on reacting."}, {"member": "RhH(PF3)4", "note": "None up to 923 K in RPBE. Any metal from the precursor by itself grows at this compound face's rates, though it would soon cover the face, so such growth may be false.", "rev-vdW-DF2": 848.0, "r²SCAN+rVV10": 848.0, "optB88-vdW": 773.0}, {"member": "[RhCl(CO)2]2", "note": "Any metal from the precursor by itself grows at this compound face's rates, though it would soon cover the face, so such growth may be false. The precursor's carbon has no sink in the model's main runs, so any that stays shuts the face, and limits the growth by assumption. A lack of deposition by the precursor alone, or a window's upper end, is therefore no sign that it's stable. In the other limit, if its carbon can also become graphite with no barrier, which may be too easy, the precursor alone first goes on depositing at 325 °C in rev-vdW-DF2. Only bare C atoms and chains become graphite, so any other fragments can jam the face, and delay that by over 100 K. RhCl3 (which is assumed to be as volatile as RhI3) leaves as fast as its vapour pressure in the model allows at 550 to 625 °C in r²SCAN+rVV10. That rate is an upper bound, and the pressure can be several powers of ten off, so any etching, onset or end of growth there is unsure. Near or below the simulated amounts of Cl*, DFT's layers rebuild the face or react, so their saturation is unsure, and a real face may go on reacting.", "rev-vdW-DF2": 598.0, "r²SCAN+rVV10": 648.0, "optB88-vdW": 623.0, "RPBE": 648.0}, {"member": "[RhCl(PF3)2]2", "note": "Any metal from the precursor by itself grows at this compound face's rates, though it would soon cover the face, so such growth may be false. Near or below the simulated amounts of Cl*, DFT's layers rebuild the face or react, so their saturation is unsure, and a real face may go on reacting.", "rev-vdW-DF2": 648.0, "r²SCAN+rVV10": 723.0, "optB88-vdW": 673.0, "RPBE": 748.0}]}, {"quantity": "the lowest temperature at which one dose of the precursor by itself leaves a C atom a nm² in broken ligands, in K", "methods_and_checks": ["Our own mean-field simulations of thermal ALD on one face of the film, every 25 °C from 50 to 650 °C, with rate constants from plane-wave DFT: rev-vdW-DF2's structures and vibrations, and each functional's single points. Doses are 10 Pa of the precursor for 2 s and 100 Pa of each co-reactant for 10 s. optB88-vdW is close kin to rev-vdW-DF2, and RPBE has no dispersion, which can give a molecule a false barrier to landing. The model has only the film's own surface and buries free carbon only where a quantity says so, so it can miss the decomposition that ends a real window. It assumes that by-products never return, so that an uphill cycle can run, that a dose of Si or B limits itself, and that just one layer of a compound film can react in a cycle, and mixes freely. It also assumes that H and a co-reactant's own species don't crowd the precursor's, though in DFT's layers they do. Many windows rest on that, so a note gives rev-vdW-DF2's value with shared crowding where it differs. Each cycle has its own list of steps, whose choice can change a carbon-bearing precursor's growth hundreds of times, and decide whether there is any. A full layer can jam, since a step's products need their whole size in it, which can give a false lack of growth. Growth counts as the film's where it's near its composition, the precursor doesn't go on depositing with its residues, and no one foreign solid stays favoured, with over one atom a nm² of its foreign elements on the face, through all the doses (in unlimited growth, the precursor's) of the last cycle, or of most of the last ones where they swing. One usually is after some dose, so a real film may be impure. Growth doesn't count as self-limited where a longer dose of the precursor, or of a co-reactant with Al or Zn, was found to raise the deposit steeply, to several layers. All four functionals put every checked deposition from a halide, a carbonyl or RuO4 too far uphill, by about half of its enthalpy's mean size, so a lack of growth, or etching, may be false even where they agree. This model missed our pass mark against published processes (70% of each outcome right, and temperatures within 50 K, better than guessing their median and 75% in order). So did an earlier version, whose cases guided its changes. It ran at its own doses, on flat faces, and is fitted to no case, but wasn't built blind to any. Growth counted, self-limited or not, at any temperature that the paper tried, unless one foreign solid stayed favoured. The figures are rev-vdW-DF2's. Its new cases are too few for a pass. Of 6 processes that grew the metal, it grew it in 3, but all of those are just old cases with one more dose. In 6 that grew an oxide or a nitride, it grew no metal, but nothing else either. For 7 precursors, its temperatures of decomposition were a mean 219 K from the published ones (42% of the absolute temperature; +162 K with its sign), or 120 K (23%; +40 K) if their carbon can become graphite, against 85 K for guessing their median. Many of the published ones are only upper bounds, and one is disputed. On the old cases, which are no test of the changes, it grew the metal in 19 of the 24 that did (RPBE in 4, and rev-vdW-DF2 in 2 if every adsorbate crowds every other), and wrongly in 3 of the 11 that didn't. It was off by 78 K (16%; +58 K) in 18 lowest reported temperatures of growth, against 47 K for guessing, and by 267 K (50%; +255 K) in 8 of decomposition, or 126 K (24%; +37 K) with graphite, against 86 K. Temperatures outside 50 to 650 °C count as those ends, and without graphite 9 of the 15 precursors didn't decompose below 650 °C. Most of the processes that grew the metal burn the ligands of Ru, Rh or Ir, and none confirms the model's growth from a chloride, or of a silicide or an aluminide. The model also missed our pass mark on published processes for Co, Cu, Ni, Pt, W and four nitrides, with no silicide or aluminide among them. They were listed beforehand, but the model was then changed after runs on closely related cycles, and a few weren't calculated. In rev-vdW-DF2 it grew the metal in 13 of 15 that did (7 if every adsorbate crowds every other, and 4 in RPBE), though two of those were only a Cu precursor's own decomposition. The count stayed at 13 until more of nitrogen's steps were added, which made it 14, but that came after these results had been seen, so the gain is no test. It grew the metal in just 2 of 12 more that had been set aside as poorer tests. It grew a conducting nitride in 2 of 10 that did, and only from 450 °C. Of 28 that gave an oxide, another nitride or nothing, it wrongly grew the conductor in 11 (4 with that crowding), and nothing in 14. With O₂ or O₃ as the only co-reactant, all 12 processes of Co, Cu, Ni and W really gave oxides, but it gave the metal in 7. It was off by a mean 122 K (23% of the absolute temperature; +89 K with its sign) in 11 lowest reported temperatures of growth, most of all on the nitrides, against 79 K for guessing their median. In 11 temperatures of decomposition, many only bounds and none on Cu or Ni, it was off by 264 K (51%; +264 K), or 135 K (26%; +84 K) with graphite, against 66 K. Those figures count as 650 °C the 2 that didn't grow below that, and the 7 that didn't decompose (1 with graphite)."], "members": [{"member": "Rh(C2H4)2Cp", "note": "None up to 923 K in RPBE. Perhaps lower in rev-vdW-DF2 and r²SCAN+rVV10. The precursor's carbon has no sink in the model's main runs, so any that stays shuts the face, and limits the growth by assumption. A lack of deposition by the precursor alone, or a window's upper end, is therefore no sign that it's stable. In the other limit, if its carbon can also become graphite with no barrier, which may be too easy, the precursor alone first goes on depositing at 600 °C in rev-vdW-DF2. Only bare C atoms and chains become graphite, so any other fragments can jam the face, and delay that by over 100 K.", "rev-vdW-DF2": 323.0, "r²SCAN+rVV10": 323.0, "optB88-vdW": 573.0}, {"member": "Rh(CH2CHCH2)(CO)2", "note": "Perhaps lower in optB88-vdW. With shared crowding, 498 K. Any metal from the precursor by itself grows at this compound face's rates, though it would soon cover the face, so such growth may be false. The precursor's carbon has no sink in the model's main runs, so any that stays shuts the face, and limits the growth by assumption. A lack of deposition by the precursor alone, or a window's upper end, is therefore no sign that it's stable. In the other limit, if its carbon can also become graphite with no barrier, which may be too easy, the precursor alone first goes on depositing at 300 °C in rev-vdW-DF2. Only bare C atoms and chains become graphite, so any other fragments can jam the face, and delay that by over 100 K.", "rev-vdW-DF2": 348.0, "optB88-vdW": 323.0}, {"member": "Rh(CH2CHCH2)3", "note": "Perhaps lower in rev-vdW-DF2, r²SCAN+rVV10 and optB88-vdW. Any metal from the precursor by itself grows at this compound face's rates, though it would soon cover the face, so such growth may be false. As the precursor lands, a ligand already lets go of much of its hold on the metal, so its binding includes that, and its first barriers aren't those of the whole molecule. Whether a search finds such a form is partly chance, and can make similar precursors' binding differ by over 2 eV. The precursor's carbon has no sink in the model's main runs, so any that stays shuts the face, and limits the growth by assumption. A lack of deposition by the precursor alone, or a window's upper end, is therefore no sign that it's stable. In the other limit, if its carbon can also become graphite with no barrier, which may be too easy, the precursor alone first goes on depositing at 300 °C in rev-vdW-DF2. Only bare C atoms and chains become graphite, so any other fragments can jam the face, and delay that by over 100 K.", "rev-vdW-DF2": 323.0, "r²SCAN+rVV10": 323.0, "optB88-vdW": 323.0, "RPBE": 398.0}, {"member": "Rh(Me-amd)(CO)2", "note": "Perhaps lower in rev-vdW-DF2, r²SCAN+rVV10, optB88-vdW and RPBE. With shared crowding, 423 K. Any metal from the precursor by itself grows at this compound face's rates, though it would soon cover the face, so such growth may be false. As the precursor lands, a ligand already lets go of much of its hold on the metal, so its binding includes that, and its first barriers aren't those of the whole molecule. Whether a search finds such a form is partly chance, and can make similar precursors' binding differ by over 2 eV. The precursor's carbon has no sink in the model's main runs, so any that stays shuts the face, and limits the growth by assumption. A lack of deposition by the precursor alone, or a window's upper end, is therefore no sign that it's stable. In the other limit, if its carbon can also become graphite with no barrier, which may be too easy, the precursor alone first goes on depositing at 175 °C in rev-vdW-DF2. Only bare C atoms and chains become graphite, so any other fragments can jam the face, and delay that by over 100 K.", "rev-vdW-DF2": 323.0, "r²SCAN+rVV10": 323.0, "optB88-vdW": 323.0, "RPBE": 323.0}, {"member": "Rh(acac)(CO)2", "note": "Perhaps lower in rev-vdW-DF2, r²SCAN+rVV10, optB88-vdW and RPBE. Any metal from the precursor by itself grows at this compound face's rates, though it would soon cover the face, so such growth may be false. As the precursor lands, a ligand already lets go of much of its hold on the metal, so its binding includes that, and its first barriers aren't those of the whole molecule. Whether a search finds such a form is partly chance, and can make similar precursors' binding differ by over 2 eV. The precursor's carbon has no sink in the model's main runs, so any that stays shuts the face, and limits the growth by assumption. A lack of deposition by the precursor alone, or a window's upper end, is therefore no sign that it's stable. In the other limit, if its carbon can also become graphite with no barrier, which may be too easy, the precursor alone first goes on depositing at 575 °C in rev-vdW-DF2. Only bare C atoms and chains become graphite, so any other fragments can jam the face, and delay that by over 100 K.", "rev-vdW-DF2": 323.0, "r²SCAN+rVV10": 323.0, "optB88-vdW": 323.0, "RPBE": 323.0}, {"member": "Rh(acac)3", "note": "None up to 923 K in RPBE. Perhaps lower in rev-vdW-DF2, r²SCAN+rVV10 and optB88-vdW. Any metal from the precursor by itself grows at this compound face's rates, though it would soon cover the face, so such growth may be false. The precursor's carbon has no sink in the model's main runs, so any that stays shuts the face, and limits the growth by assumption. A lack of deposition by the precursor alone, or a window's upper end, is therefore no sign that it's stable. In the other limit, if its carbon can also become graphite with no barrier, which may be too easy, the precursor alone first goes on depositing at 375 °C in rev-vdW-DF2. Only bare C atoms and chains become graphite, so any other fragments can jam the face, and delay that by over 100 K.", "rev-vdW-DF2": 323.0, "r²SCAN+rVV10": 323.0, "optB88-vdW": 323.0}, {"member": "RhCp(CO)2", "note": "Perhaps lower in rev-vdW-DF2, r²SCAN+rVV10 and optB88-vdW. With shared crowding, 548 K. The precursor's carbon has no sink in the model's main runs, so any that stays shuts the face, and limits the growth by assumption. A lack of deposition by the precursor alone, or a window's upper end, is therefore no sign that it's stable. In the other limit, if its carbon can also become graphite with no barrier, which may be too easy, the precursor alone first goes on depositing at 625 °C in rev-vdW-DF2. Only bare C atoms and chains become graphite, so any other fragments can jam the face, and delay that by over 100 K.", "rev-vdW-DF2": 323.0, "r²SCAN+rVV10": 323.0, "optB88-vdW": 323.0, "RPBE": 748.0}, {"member": "[RhCl(CO)2]2", "note": "None up to 923 K in rev-vdW-DF2, r²SCAN+rVV10, optB88-vdW and RPBE. Any metal from the precursor by itself grows at this compound face's rates, though it would soon cover the face, so such growth may be false. The precursor's carbon has no sink in the model's main runs, so any that stays shuts the face, and limits the growth by assumption. A lack of deposition by the precursor alone, or a window's upper end, is therefore no sign that it's stable. In the other limit, if its carbon can also become graphite with no barrier, which may be too easy, the precursor alone first goes on depositing at 325 °C in rev-vdW-DF2. Only bare C atoms and chains become graphite, so any other fragments can jam the face, and delay that by over 100 K. RhCl3 (which is assumed to be as volatile as RhI3) leaves as fast as its vapour pressure in the model allows at 550 to 625 °C in r²SCAN+rVV10. That rate is an upper bound, and the pressure can be several powers of ten off, so any etching, onset or end of growth there is unsure. Near or below the simulated amounts of Cl*, DFT's layers rebuild the face or react, so their saturation is unsure, and a real face may go on reacting."}]}, {"quantity": "the lowest temperature at which the precursor by itself goes on depositing if its carbon can also become graphite with no barrier, in K", "methods_and_checks": ["Our own mean-field simulations of thermal ALD on one face of the film, every 25 °C from 50 to 650 °C, with rate constants from plane-wave DFT: rev-vdW-DF2's structures and vibrations, and each functional's single points. Doses are 10 Pa of the precursor for 2 s and 100 Pa of each co-reactant for 10 s. optB88-vdW is close kin to rev-vdW-DF2, and RPBE has no dispersion, which can give a molecule a false barrier to landing. The model has only the film's own surface and buries free carbon only where a quantity says so, so it can miss the decomposition that ends a real window. It assumes that by-products never return, so that an uphill cycle can run, that a dose of Si or B limits itself, and that just one layer of a compound film can react in a cycle, and mixes freely. It also assumes that H and a co-reactant's own species don't crowd the precursor's, though in DFT's layers they do. Many windows rest on that, so a note gives rev-vdW-DF2's value with shared crowding where it differs. Each cycle has its own list of steps, whose choice can change a carbon-bearing precursor's growth hundreds of times, and decide whether there is any. A full layer can jam, since a step's products need their whole size in it, which can give a false lack of growth. Growth counts as the film's where it's near its composition, the precursor doesn't go on depositing with its residues, and no one foreign solid stays favoured, with over one atom a nm² of its foreign elements on the face, through all the doses (in unlimited growth, the precursor's) of the last cycle, or of most of the last ones where they swing. One usually is after some dose, so a real film may be impure. Growth doesn't count as self-limited where a longer dose of the precursor, or of a co-reactant with Al or Zn, was found to raise the deposit steeply, to several layers. All four functionals put every checked deposition from a halide, a carbonyl or RuO4 too far uphill, by about half of its enthalpy's mean size, so a lack of growth, or etching, may be false even where they agree. This model missed our pass mark against published processes (70% of each outcome right, and temperatures within 50 K, better than guessing their median and 75% in order). So did an earlier version, whose cases guided its changes. It ran at its own doses, on flat faces, and is fitted to no case, but wasn't built blind to any. Growth counted, self-limited or not, at any temperature that the paper tried, unless one foreign solid stayed favoured. The figures are rev-vdW-DF2's. Its new cases are too few for a pass. Of 6 processes that grew the metal, it grew it in 3, but all of those are just old cases with one more dose. In 6 that grew an oxide or a nitride, it grew no metal, but nothing else either. For 7 precursors, its temperatures of decomposition were a mean 219 K from the published ones (42% of the absolute temperature; +162 K with its sign), or 120 K (23%; +40 K) if their carbon can become graphite, against 85 K for guessing their median. Many of the published ones are only upper bounds, and one is disputed. On the old cases, which are no test of the changes, it grew the metal in 19 of the 24 that did (RPBE in 4, and rev-vdW-DF2 in 2 if every adsorbate crowds every other), and wrongly in 3 of the 11 that didn't. It was off by 78 K (16%; +58 K) in 18 lowest reported temperatures of growth, against 47 K for guessing, and by 267 K (50%; +255 K) in 8 of decomposition, or 126 K (24%; +37 K) with graphite, against 86 K. Temperatures outside 50 to 650 °C count as those ends, and without graphite 9 of the 15 precursors didn't decompose below 650 °C. Most of the processes that grew the metal burn the ligands of Ru, Rh or Ir, and none confirms the model's growth from a chloride, or of a silicide or an aluminide. The model also missed our pass mark on published processes for Co, Cu, Ni, Pt, W and four nitrides, with no silicide or aluminide among them. They were listed beforehand, but the model was then changed after runs on closely related cycles, and a few weren't calculated. In rev-vdW-DF2 it grew the metal in 13 of 15 that did (7 if every adsorbate crowds every other, and 4 in RPBE), though two of those were only a Cu precursor's own decomposition. The count stayed at 13 until more of nitrogen's steps were added, which made it 14, but that came after these results had been seen, so the gain is no test. It grew the metal in just 2 of 12 more that had been set aside as poorer tests. It grew a conducting nitride in 2 of 10 that did, and only from 450 °C. Of 28 that gave an oxide, another nitride or nothing, it wrongly grew the conductor in 11 (4 with that crowding), and nothing in 14. With O₂ or O₃ as the only co-reactant, all 12 processes of Co, Cu, Ni and W really gave oxides, but it gave the metal in 7. It was off by a mean 122 K (23% of the absolute temperature; +89 K with its sign) in 11 lowest reported temperatures of growth, most of all on the nitrides, against 79 K for guessing their median. In 11 temperatures of decomposition, many only bounds and none on Cu or Ni, it was off by 264 K (51%; +264 K), or 135 K (26%; +84 K) with graphite, against 66 K. Those figures count as 650 °C the 2 that didn't grow below that, and the 7 that didn't decompose (1 with graphite)."], "members": [{"member": "Rh(C2H4)2Cp", "note": "No temperature can be given in RPBE. The precursor's carbon has no sink in the model's main runs, so any that stays shuts the face, and limits the growth by assumption. A lack of deposition by the precursor alone, or a window's upper end, is therefore no sign that it's stable. In the other limit, if its carbon can also become graphite with no barrier, which may be too easy, the precursor alone first goes on depositing at 600 °C in rev-vdW-DF2. Only bare C atoms and chains become graphite, so any other fragments can jam the face, and delay that by over 100 K.", "rev-vdW-DF2": 873.0, "r²SCAN+rVV10": 923.0, "optB88-vdW": 873.0}, {"member": "Rh(CH2CHCH2)(CO)2", "note": "Any metal from the precursor by itself grows at this compound face's rates, though it would soon cover the face, so such growth may be false. The precursor's carbon has no sink in the model's main runs, so any that stays shuts the face, and limits the growth by assumption. A lack of deposition by the precursor alone, or a window's upper end, is therefore no sign that it's stable. In the other limit, if its carbon can also become graphite with no barrier, which may be too easy, the precursor alone first goes on depositing at 300 °C in rev-vdW-DF2. Only bare C atoms and chains become graphite, so any other fragments can jam the face, and delay that by over 100 K.", "rev-vdW-DF2": 573.0, "r²SCAN+rVV10": 598.0, "optB88-vdW": 598.0, "RPBE": 498.0}, {"member": "Rh(CH2CHCH2)3", "note": "With shared crowding, 598 K. Any metal from the precursor by itself grows at this compound face's rates, though it would soon cover the face, so such growth may be false. As the precursor lands, a ligand already lets go of much of its hold on the metal, so its binding includes that, and its first barriers aren't those of the whole molecule. Whether a search finds such a form is partly chance, and can make similar precursors' binding differ by over 2 eV. The precursor's carbon has no sink in the model's main runs, so any that stays shuts the face, and limits the growth by assumption. A lack of deposition by the precursor alone, or a window's upper end, is therefore no sign that it's stable. In the other limit, if its carbon can also become graphite with no barrier, which may be too easy, the precursor alone first goes on depositing at 300 °C in rev-vdW-DF2. Only bare C atoms and chains become graphite, so any other fragments can jam the face, and delay that by over 100 K.", "rev-vdW-DF2": 573.0, "r²SCAN+rVV10": 623.0, "optB88-vdW": 598.0, "RPBE": 573.0}, {"member": "Rh(Me-amd)(CO)2", "note": "Any metal from the precursor by itself grows at this compound face's rates, though it would soon cover the face, so such growth may be false. As the precursor lands, a ligand already lets go of much of its hold on the metal, so its binding includes that, and its first barriers aren't those of the whole molecule. Whether a search finds such a form is partly chance, and can make similar precursors' binding differ by over 2 eV. The precursor's carbon has no sink in the model's main runs, so any that stays shuts the face, and limits the growth by assumption. A lack of deposition by the precursor alone, or a window's upper end, is therefore no sign that it's stable. In the other limit, if its carbon can also become graphite with no barrier, which may be too easy, the precursor alone first goes on depositing at 175 °C in rev-vdW-DF2. Only bare C atoms and chains become graphite, so any other fragments can jam the face, and delay that by over 100 K.", "r²SCAN+rVV10": 473.0, "optB88-vdW": 423.0, "RPBE": 473.0}, {"member": "Rh(acac)(CO)2", "note": "No temperature can be given in r²SCAN+rVV10 and optB88-vdW. With shared crowding, 748 K. Any metal from the precursor by itself grows at this compound face's rates, though it would soon cover the face, so such growth may be false. As the precursor lands, a ligand already lets go of much of its hold on the metal, so its binding includes that, and its first barriers aren't those of the whole molecule. Whether a search finds such a form is partly chance, and can make similar precursors' binding differ by over 2 eV. The precursor's carbon has no sink in the model's main runs, so any that stays shuts the face, and limits the growth by assumption. A lack of deposition by the precursor alone, or a window's upper end, is therefore no sign that it's stable. In the other limit, if its carbon can also become graphite with no barrier, which may be too easy, the precursor alone first goes on depositing at 575 °C in rev-vdW-DF2. Only bare C atoms and chains become graphite, so any other fragments can jam the face, and delay that by over 100 K.", "rev-vdW-DF2": 848.0, "RPBE": 773.0}, {"member": "Rh(acac)3", "note": "No temperature can be given in RPBE. Any metal from the precursor by itself grows at this compound face's rates, though it would soon cover the face, so such growth may be false. The precursor's carbon has no sink in the model's main runs, so any that stays shuts the face, and limits the growth by assumption. A lack of deposition by the precursor alone, or a window's upper end, is therefore no sign that it's stable. In the other limit, if its carbon can also become graphite with no barrier, which may be too easy, the precursor alone first goes on depositing at 375 °C in rev-vdW-DF2. Only bare C atoms and chains become graphite, so any other fragments can jam the face, and delay that by over 100 K.", "rev-vdW-DF2": 648.0, "r²SCAN+rVV10": 923.0, "optB88-vdW": 923.0}, {"member": "RhCp(CO)2", "note": "The precursor's carbon has no sink in the model's main runs, so any that stays shuts the face, and limits the growth by assumption. A lack of deposition by the precursor alone, or a window's upper end, is therefore no sign that it's stable. In the other limit, if its carbon can also become graphite with no barrier, which may be too easy, the precursor alone first goes on depositing at 625 °C in rev-vdW-DF2. Only bare C atoms and chains become graphite, so any other fragments can jam the face, and delay that by over 100 K.", "rev-vdW-DF2": 898.0, "r²SCAN+rVV10": 923.0, "optB88-vdW": 873.0, "RPBE": 898.0}, {"member": "[RhCl(CO)2]2", "note": "Any metal from the precursor by itself grows at this compound face's rates, though it would soon cover the face, so such growth may be false. The precursor's carbon has no sink in the model's main runs, so any that stays shuts the face, and limits the growth by assumption. A lack of deposition by the precursor alone, or a window's upper end, is therefore no sign that it's stable. In the other limit, if its carbon can also become graphite with no barrier, which may be too easy, the precursor alone first goes on depositing at 325 °C in rev-vdW-DF2. Only bare C atoms and chains become graphite, so any other fragments can jam the face, and delay that by over 100 K. RhCl3 (which is assumed to be as volatile as RhI3) leaves as fast as its vapour pressure in the model allows at 550 to 625 °C in r²SCAN+rVV10. That rate is an upper bound, and the pressure can be several powers of ten off, so any etching, onset or end of growth there is unsure. Near or below the simulated amounts of Cl*, DFT's layers rebuild the face or react, so their saturation is unsure, and a real face may go on reacting.", "rev-vdW-DF2": 598.0, "r²SCAN+rVV10": 648.0, "optB88-vdW": 623.0, "RPBE": 648.0}]}, {"quantity": "the width of the film's window of self-limited growth up to 400 °C, in K (25 for each temperature in it)"}]}